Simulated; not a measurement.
{"series": "A film of a polar (Pca2₁) fluorite-type crystal (001), 8 cation planes thick, at the polar bulk's lattice, between Pt(110) electrodes, polarised upwards, with one O moved from the film's outermost layer into the electrode at the top face", "what_changes": "the film", "about": "These values are gathered from the members' own records, and the series may have further members that aren't given here. A pair of members is compared in the methods that have both. The methods disagree on it if two put it in opposite orders, each by more than any stated margin, and it's otherwise too close to tell if one is within that margin. Signs are counted likewise. A percentage is null where the mean size is within the margin. Agreement between methods doesn't show that they're right.", "quantities": [{"quantity": "the energy to make the defect, in eV", "methods_and_checks": ["Each is a shorted, periodic stack at 0 K, relaxed in r²SCAN+rVV10 in VASP from one domain, with interfaces that the learned potential PET-MAD proposed. The other methods are single points on that structure. The electrodes are strained onto the film, by amounts and in cells that can differ between members. An alloy is one ordered arrangement. A stack with an electrode of pure Fe, Co or Ni has collinear spin, and any other has no spin, even if it's magnetic. A defect can trade electrons with the electrodes, and a charged one is then a sheet of charge, which can cost more than a dilute one would. Against measurements of which electrode takes more oxygen from Hf₀.₅Zr₀.₅O₂, three of four pairs are in the right order, which just misses our mark. TiN rightly comes before RuO₂, Mo and Pt, but W wrongly comes after Pt, by 0.3 eV (9%). Faces of nearly the same energy can have very different barriers, and the search can miss a lower one. Between HfO₂, Hf₀.₅Zr₀.₅O₂ and ZrO₂ on one electrode, beyond the usual shift between those films, 30% of the barriers differed by over 0.25 eV (14% of their mean), and the worst by 2.5 eV, which can reverse the change on switching. So such a difference may come from the face that was found, and not from the film or electrode."], "members": [{"member": "HfO₂", "note": "There is one in 79 Å², and the emptied site is 17.7 Å above the bottom cation plane and the atom is 21.3 Å above the bottom cation plane. Its cell has 79 Å², with an electrode strained by up to 6%. It has doubts on a distorted electrode and large moves of the atoms near its defect.", "r²SCAN+rVV10": 3.77, "PBEsol": 3.76, "LDA": 3.74, "RPBE": 3.72}, {"member": "Hf₀.₅Zr₀.₅O₂", "note": "There is one in 79 Å², and the emptied site is 18.1 Å above the bottom cation plane and the atom is 21.8 Å above the bottom cation plane. Its cell has 79 Å², with an electrode strained by up to 6%. It has doubts on a distorted electrode, large moves of the atoms near its defect and a change in the film itself.", "r²SCAN+rVV10": 3.06, "PBEsol": 2.91, "LDA": 2.92, "RPBE": 2.93}, {"member": "ZrO₂", "note": "There is one in 80 Å², and the emptied site is 18.1 Å above the bottom cation plane and the atom is 21.8 Å above the bottom cation plane. Its cell has 80 Å², with an electrode strained by up to 5%. It has doubts on a distorted electrode, large moves of the atoms near its defect and a change in the film itself.", "r²SCAN+rVV10": 3.08, "PBEsol": 2.93, "LDA": 2.88, "RPBE": 3.15}], "agreement": {"margin": 0.05, "all methods": {"on_each_member's_sign": {"agree": 3, "disagree": 0}, "on_each_pair's_order": {"agree": 2, "disagree": 0, "too_close_to_tell": 1}}, "PBEsol against r²SCAN+rVV10": {"on_each_member's_sign": {"agree": 3, "disagree": 0}, "on_each_pair's_order": {"agree": 2, "disagree": 0, "too_close_to_tell": 1}, "mean_difference": -0.103, "mean_absolute_difference_as_percent_of_the_mean_size": 3.1, "mean_absolute_difference_in_changes_between_members_as_percent_of_their_mean_size": 19.7}, "LDA against r²SCAN+rVV10": {"on_each_member's_sign": {"agree": 3, "disagree": 0}, "on_each_pair's_order": {"agree": 2, "disagree": 0, "too_close_to_tell": 1}, "mean_difference": -0.123, "mean_absolute_difference_as_percent_of_the_mean_size": 3.7, "mean_absolute_difference_in_changes_between_members_as_percent_of_their_mean_size": 23.9}, "RPBE against r²SCAN+rVV10": {"on_each_member's_sign": {"agree": 3, "disagree": 0}, "on_each_pair's_order": {"agree": 2, "disagree": 0, "too_close_to_tell": 1}, "mean_difference": -0.0367, "mean_absolute_difference_as_percent_of_the_mean_size": 2.5, "mean_absolute_difference_in_changes_between_members_as_percent_of_their_mean_size": 28.2}}}]}